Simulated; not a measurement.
{"material": "Pm-3m LiTl(110) on F-43m AlSb(110)", "family": "metals on semiconductors and insulators", "design": {"substrate": "AlSb", "film": "LiTl", "fit": 1}, "method": "One abrupt interface between two stoichiometric slabs in vacuum, at 0 K, with the film strained to the substrate. Each crystal was relaxed beforehand in r²SCAN+rVV10 in VASP. The learned potential PET-MAD ranked its faces and endings, and with D3 chose the arrangement, and but for a ferromagnet set the film's thinning and inner displacements and each slab's far face, which DFT holds as they are. r²SCAN+rVV10 in our DFT code (PAW, 480 eV, dipole correction) relaxed up to 6 Å on each side of the interface, and the same atoms of each slab alone, for up to three pairs of endings. The values are those of the pair with the highest work of separation less what its two cuts cost in the potential. Band edges are those of the unstrained bulk crystals in HSE06, plus any spin–orbit shift from r²SCAN in VASP, lined up by the atoms' potentials in each slab's middle, and followed to the interface along any field there.", "check_against_measurements": {"summary": "The barriers were compared with published measurements on 249 pairs, whatever face was measured and with a pair's two barriers related by its measured gap, and were 0.45 eV off for electrons and 0.53 for holes (root mean square), with the largest misses on wide gaps. Their differences between two substrates under one metal beat predicting none, though for electrons only narrowly without the gaps of over 5 eV, but those between two metals on one substrate didn't: they were 0.44 eV off against 0.38, though 70% of those measured at 0.2 eV or more had the right sign. The works were compared with those of 62 pairs, mostly from liquid drops on ceramics or glass and then raised by 28% (the median by which the solid metals' calculated surface energies exceed their liquids' measured surface tensions), and were 0.76 J/m² too high on average, most of all on nitrides, SiC and diamond, and their differences were worse than predicting none (1.04 against 0.54 J/m²). The dipole is unchecked. Where two metals' barriers were calculated to differ by 0.65 eV or more, the measured difference was typically a third of that, so a ranking of metals is the calculation's, and may not hold in real contacts. The 25 electron barriers that were calculated at 0.6 eV or less, with 1.5 eV or more for holes, were 0.5 eV too low on average. About a fifth of the library was added after this comparison: most of its magnets, ordered alloys and semimetals, every crystal of over 24 atoms, and those with Pr, Nd or a noble gas. Eleven electron barriers with those metals, seven of them Cr's, were then 0.77 eV off, or 0.43 without Cr on BN, which was 2.2 eV too low. Three more were stopped unfinished.", "properties": {"electron barrier": {"bar": "missed, with an error in a change of substrate of 0.63 eV, against a bar of 0.40 and 1.31 for predicting no change", "least_change_taken_as_resolved": "0.65 eV"}, "hole barrier": {"bar": "missed, with an error in a change of substrate of 0.80 eV, against a bar of 0.40 and 1.71 for predicting no change", "least_change_taken_as_resolved": "0.8 eV"}}, "failed": {"a barrier's change between two metals on one substrate": "an error of 0.44 eV, against a bar of 0.40 and 0.38 for predicting no change", "work of separation": "an error in a change of 1.04 J/m², against a bar of 0.45 and 0.54 for predicting no change"}}, "warnings": ["Nothing tests whether the two crystals would react, or whether this interface could be grown. Other faces, endings or oxygen contents can give very different values."], "caution": "Some of these results are doubtful; see the notes after them.", "substrate": {"formula": "AlSb", "space_group": "F-43m", "lattice_lengths_A": [6.165, 6.165, 6.165], "face": "(110)", "cells_in_the_ending": 1, "outer_planes_before_relaxing": "AlSb, AlSb at 2.2 Å", "hse06_gap_eV": 1.55, "spin_orbit_coupling_included": true, "bare_ionisation_energy_eV": 5.07, "bare_electron_affinity_eV": 3.51}, "film": {"formula": "LiTl", "space_group": "Pm-3m", "lattice_lengths_A": [3.43, 3.43, 3.43], "face": "(110)", "cells_in_the_ending": 1, "outer_planes_before_relaxing": "LiTl, LiTl at 2.4 Å", "bare_work_function_eV": 3.51}, "fit": "3 cells of LiTl(110) on 2 of AlSb(110), with [1-11] along [001], in 53.8 Å² and 74 atoms; the film is strained by +3.8% and +3.8% in the plane and −2.0% along its normal", "values": {"electron_barrier_eV": 0.96, "hole_barrier_eV": 0.59, "work_of_separation_J_per_m2": 0.96, "shortest_distance_across_A": 2.78, "interface_dipole_eV": -0.97}, "standard_errors": {}, "definitions": {"electron_barrier_eV": "The substrate's conduction edge less the Fermi level.", "hole_barrier_eV": "The Fermi level less the substrate's valence edge.", "work_of_separation_J_per_m2": "The energy to part the interface into two relaxed slabs, with the film still strained.", "shortest_distance_across_A": "The shortest distance between an atom of the substrate and one of the film.", "interface_dipole_eV": "How far joining raises the film's levels against the substrate's, from where a common vacuum level puts them."}, "search": ["the learned potential PET-MAD, with D3's dispersion, relaxed 32 placings, and has a work of separation of 0.98 J/m² for this one", "AlSb ends, before relaxing and in one cell of its face, in AlSb, AlSb at 2.2 Å", "LiTl ends, before relaxing and in one cell of its face, in LiTl, LiTl at 2.4 Å"], "other_endings": [], "bonding": "shortest distance across 2.78 Å (Li–Sb, the film's atom first); contacts within 1.17 times their covalent radii and 0.7 Å of both atoms' shortest: Li–Sb 5.6 per nm² at 2.78–2.91 Å, Tl–Al 3.7 per nm² at 2.81 Å, Tl–Sb 1.9 per nm² at 3.04 Å", "structure": {"cell_A": [[0.0, 6.165, 0.0], [-8.719, 0.0, 0.0], [0.0, 0.0, 48.0]], "symbols": "Al Sb Al Sb Al Sb Al Sb Al Sb Al Sb Al Sb Al Sb Al Sb Al Sb Al Sb Al Sb Al Sb Al Sb Al Sb Al Sb Al Sb Al Sb Al Sb Al Sb Al Sb Al Sb Li Tl Li Tl Li Tl Li Tl Li Tl Li Tl Li Tl Li Tl Li Tl Li Tl Li Tl Li Tl Li Tl Li Tl Li Tl", "substrate_atoms": 44, "positions_from_the_learned_potential_A": [[-4.37, 0.49, 7.85], [-2.18, 1.73, 7.04], [-2.18, 3.06, 9.37], [-4.36, 4.61, 9.51], [-4.36, 0.02, 11.67], [-2.18, 1.57, 11.62], [-2.18, 3.08, 13.83], [-4.36, 4.62, 13.83], [-4.36, 0.0, 16.01], [-2.18, 1.54, 16.01], [-2.18, 3.08, 18.19], [-4.36, 4.62, 18.19], [-4.36, 0.0, 20.37], [-2.18, 1.54, 20.37], [-2.18, 3.08, 22.55], [-4.36, 4.62, 22.55], [-4.37, 6.16, 24.72], [-2.19, 1.52, 24.7], [-2.17, 3.08, 26.84], [-4.36, 4.6, 26.91], [-4.3, 0.06, 29.03], [-2.15, 1.69, 29.07], [-0.01, 0.49, 7.85], [-6.54, 1.73, 7.04], [-6.54, 3.06, 9.37], [-8.72, 4.61, 9.51], [-0.0, 0.02, 11.67], [-6.54, 1.57, 11.62], [-6.54, 3.08, 13.83], [-8.72, 4.62, 13.83], [0.0, 0.0, 16.01], [-6.54, 1.54, 16.01], [-6.54, 3.08, 18.19], [0.0, 4.62, 18.19], [-8.72, 0.0, 20.37], [-6.54, 1.54, 20.37], [-6.54, 3.08, 22.55], [-8.72, 4.62, 22.55], [-8.72, 0.01, 24.7], [-6.54, 1.54, 24.72], [-6.58, 3.1, 26.87], [-0.02, 4.65, 26.89], [-0.08, 6.14, 29.1], [-6.56, 1.55, 29.05], [-3.74, 3.56, 40.96], [-3.74, 0.47, 40.84], [-2.28, 5.62, 38.46], [-5.19, 4.59, 38.64], [-3.73, 3.57, 36.21], [-3.73, 0.48, 36.21], [-1.99, 5.97, 33.95], [-5.24, 4.58, 33.91], [-4.19, 3.35, 30.1], [-3.47, 5.92, 31.69], [-6.65, 5.61, 40.96], [-6.65, 2.53, 40.84], [-5.19, 1.51, 38.46], [-8.1, 0.48, 38.64], [-6.64, 5.62, 36.21], [-6.64, 2.54, 36.21], [-5.03, 1.43, 33.77], [-7.89, 0.48, 33.75], [-6.44, 5.82, 31.22], [-6.71, 2.78, 31.79], [-0.84, 1.5, 40.96], [-0.83, 4.58, 40.84], [-8.09, 3.57, 38.46], [-2.28, 2.54, 38.64], [-0.82, 1.51, 36.21], [-0.82, 4.59, 36.21], [-8.28, 3.57, 33.93], [-2.46, 2.89, 33.59], [-0.87, 1.6, 31.54], [-0.57, 4.64, 31.43]], "relaxed_positions_A": [[-4.37, 0.49, 7.85], [-2.18, 1.73, 7.04], [-2.18, 3.06, 9.37], [-4.36, 4.61, 9.51], [-4.36, 0.02, 11.67], [-2.18, 1.57, 11.62], [-2.18, 3.08, 13.83], [-4.36, 4.62, 13.83], [-4.36, 0.0, 16.01], [-2.18, 1.54, 16.01], [-2.18, 3.08, 18.19], [-4.36, 4.62, 18.19], [-4.36, 0.0, 20.37], [-2.18, 1.54, 20.37], [-2.18, 3.08, 22.55], [-4.36, 4.62, 22.55], [-4.36, 6.17, 24.72], [-2.18, 1.53, 24.7], [-2.15, 3.1, 26.85], [-4.35, 4.61, 26.9], [-4.26, 0.04, 29.06], [-2.15, 1.71, 29.09], [-0.01, 0.49, 7.85], [-6.54, 1.73, 7.04], [-6.54, 3.06, 9.37], [-8.72, 4.61, 9.51], [-0.0, 0.02, 11.67], [-6.54, 1.57, 11.62], [-6.54, 3.08, 13.83], [-8.72, 4.62, 13.83], [0.0, 0.0, 16.01], [-6.54, 1.54, 16.01], [-6.54, 3.08, 18.19], [0.0, 4.62, 18.19], [-8.72, 0.0, 20.37], [-6.54, 1.54, 20.37], [-6.54, 3.08, 22.55], [-8.72, 4.62, 22.55], [-8.71, 0.01, 24.72], [-6.53, 1.55, 24.72], [-6.56, 3.1, 26.89], [-0.0, 4.66, 26.91], [-0.08, 6.13, 29.14], [-6.54, 1.52, 29.05], [-3.73, 3.57, 41.01], [-3.73, 0.48, 40.89], [-2.27, 5.63, 38.52], [-5.18, 4.6, 38.69], [-3.72, 3.58, 36.27], [-3.72, 0.49, 36.27], [-2.01, 5.92, 33.98], [-5.24, 4.56, 33.96], [-4.19, 3.3, 30.2], [-3.52, 5.85, 31.74], [-6.64, 5.63, 41.01], [-6.64, 2.54, 40.89], [-5.18, 1.52, 38.52], [-8.09, 0.49, 38.69], [-6.63, 5.63, 36.27], [-6.63, 2.55, 36.27], [-5.04, 1.41, 33.78], [-7.91, 0.46, 33.84], [-6.45, 5.79, 31.26], [-6.78, 2.77, 31.81], [-0.83, 1.52, 41.01], [-0.83, 4.59, 40.89], [-8.08, 3.58, 38.52], [-2.28, 2.55, 38.69], [-0.82, 1.52, 36.27], [-0.82, 4.61, 36.27], [-8.27, 3.58, 33.98], [-2.43, 2.87, 33.72], [-0.92, 1.65, 31.58], [-0.56, 4.73, 31.52]], "largest_force_eV_per_A": 0.013}, "notes_on_the_results": {"known_limit": "The crystals have begun to react or mix, which the values include, where atoms have lost at least half of their shortest bonds to their own crystal and are bonded to the other: 1 Li of LiTl (from Tl to Sb). Against measurements of liquid metals on crystals with a gap, this method's works of separation did worse than predicting no change. They are those of ideal, clean faces, and can be many times the measured ones, above all on diamond, SiC and nitrides. Our DFT code often warns that a k-mesh, which is shifted off Γ, lacks the crystal's symmetry. For 107 bulk crystals with that warning, the HSE06 gaps were within 0.1 eV of VASP's. Its effect on the slabs is untested.", "warnings": ["The interface has rearranged, moving an atom of Li in LiTl by 1.4 Å. The work includes that, and another search could end elsewhere."]}, "run_times": ["structure search with the learned potential PET-MAD and D3 (74 atoms): 115 s on 16 vCPUs (AMD EPYC).", "r²SCAN+rVV10 potentials and edges of a bulk crystal in our DFT code (2 atoms): 8 s on 16 vCPUs (AMD EPYC).", "HSE06 band edges of a bulk crystal in our DFT code (2 atoms): 15 s on 16 vCPUs (AMD EPYC).", "r²SCAN+rVV10 relaxation of a slab in our DFT code, 3 runs (30 to 74 atoms): 30 to 140 s each on 16 vCPUs (AMD EPYC, Intel Xeon).", "r²SCAN+rVV10 single point of a slab in our DFT code, 3 runs (30 to 74 atoms): 31 to 82 s each on 16 vCPUs (AMD EPYC, Intel Xeon)."]}